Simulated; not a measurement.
{"material": "P4/mmm Sr₂Nb₅O₉(001) on Pbcn Rh₂S₃(100)", "family": "metals on semiconductors and insulators", "design": {"substrate": "Rh2S3", "film": "Sr2Nb5O9", "fit": 1}, "method": "One abrupt interface between two stoichiometric slabs in vacuum, at 0 K, with the film strained to the substrate. Indices are on the axes of each space group's standard setting. Each crystal was relaxed beforehand in r²SCAN+rVV10 in VASP. The learned potential PET-MAD ranked its faces and endings, and with D3 chose the arrangement, and but for magnetic metals and some other magnets set the film's thinning and inner displacements and each slab's far face, which DFT holds as they are. r²SCAN+rVV10 in our DFT code (PAW, 480 eV, dipole correction) relaxed up to 6 Å on each side of the interface, and the same atoms of each slab alone, for up to three pairs of endings. The values are those of the pair with the highest work of separation less the cost of its two cuts, which is the potential's less what the bare slabs gain in DFT. Band edges are those of the unstrained bulk crystals in HSE06, plus any spin–orbit shift from r²SCAN in VASP, lined up by the atoms' potentials in each slab's middle, and followed to the interface along any field there.", "check_against_measurements": {"summary": "The barriers were compared with published measurements on 249 pairs, whatever face was measured and with a pair's two barriers related by its measured gap, and were 0.45 eV off for electrons and 0.53 for holes (root mean square), with the largest misses on wide gaps. Their differences between two substrates under one metal beat predicting none, though for electrons only narrowly without the gaps of over 5 eV, but those between two metals on one substrate didn't: they were 0.44 eV off against 0.38, though 70% of those measured at 0.2 eV or more had the right sign. The works were compared with those of 62 pairs, mostly from liquid drops on ceramics or glass and then raised by 28% (the median by which the solid metals' calculated surface energies exceed their liquids' measured surface tensions), and were 0.76 J/m² too high on average, most of all on nitrides, SiC and diamond, and their differences were worse than predicting none (1.04 against 0.54 J/m²). The dipole is unchecked. Where two metals' barriers were calculated to differ by 0.65 eV or more, the measured difference was typically a third of that, so a ranking of metals is the calculation's, and may not hold in real contacts. The 25 electron barriers that were calculated at 0.6 eV or less, with 1.5 eV or more for holes, were 0.5 eV too low on average. About a fifth of the library was added after this comparison: most of its magnets, ordered alloys and semimetals, every crystal of over 24 atoms, and those with Pr, Nd or a noble gas. Eleven electron barriers with those metals, seven of them Cr's, were then 0.77 eV off, or 0.43 without Cr on BN, which was 2.2 eV too low. Three more were stopped unfinished.", "properties": {"electron barrier": {"bar": "missed, with an error in a change of substrate of 0.63 eV, against a bar of 0.40 and 1.31 for predicting no change", "least_change_taken_as_resolved": "0.65 eV"}, "hole barrier": {"bar": "missed, with an error in a change of substrate of 0.80 eV, against a bar of 0.40 and 1.71 for predicting no change", "least_change_taken_as_resolved": "0.8 eV"}}, "failed": {"a barrier's change between two metals on one substrate": "an error of 0.44 eV, against a bar of 0.40 and 0.38 for predicting no change", "work of separation": "an error in a change of 1.04 J/m², against a bar of 0.45 and 0.54 for predicting no change"}}, "known_limit": "Against measurements of liquid metals on crystals with a gap, this method's works of separation did worse than predicting no change. They are those of ideal, clean faces, and can be many times the measured ones, above all on diamond, SiC and nitrides.", "warnings": ["Nothing tests how far the two crystals would react in time, or whether this interface could be grown. Other faces, endings or oxygen contents can give very different values."], "caution": "Some of these results are doubtful; see the notes after them.", "substrate": {"formula": "Rh2S3", "space_group": "Pbcn", "lattice_lengths_A": [8.486, 5.989, 6.145], "face": "(100)", "cells_in_the_ending": 1, "outer_planes_before_relaxing": "S₂, Rh₂ at 0.4 Å, S₂ at 1.3 Å, Rh₂ at 2.2 Å", "on_the_relaxed_bare_face": "each element's outermost atom lies at a depth of 0.0 Å for S and 0.5 Å for Rh", "hse06_gap_eV": 1.14, "r2scan_rvv10_gap_without_spin_orbit_coupling_eV": 0.46, "spin_orbit_coupling_included": true, "bare_ionisation_energy_eV": 5.7, "bare_electron_affinity_eV": 4.55}, "film": {"formula": "Sr2Nb5O9", "space_group": "P4/mmm", "lattice_lengths_A": [4.14, 4.14, 12.001], "face": "(001)", "cells_in_the_ending": 1, "outer_planes_before_relaxing": "SrO, NbO₂ at 2.0 Å", "on_the_relaxed_bare_face": "each element's outermost atom lies at a depth of 0.0 Å for O, 0.4 Å for Sr and 1.8 Å for Nb", "note": "The lattice lengths are the unstrained crystal's, and the bare levels the strained film's.", "bare_work_function_eV": 1.25}, "fit": "2 cells of Sr₂Nb₅O₉(001) on 1 of Rh₂S₃(100), with [1-10] along [010], in 36.8 Å² and 92 atoms; the film is strained by +5.0% and +2.3% in the plane and −1.9% along its normal", "values": {"electron_barrier_eV": 0.3, "hole_barrier_eV": 0.85, "work_of_separation_J_per_m2": 1.74, "shortest_distance_across_A": 2.61, "interface_dipole_eV": -3.61}, "standard_errors": {"electron_barrier_eV": 0.2, "hole_barrier_eV": 0.2, "interface_dipole_eV": 0.2}, "definitions": {"electron_barrier_eV": "The substrate's conduction edge less the Fermi level.", "hole_barrier_eV": "The Fermi level less the substrate's valence edge.", "work_of_separation_J_per_m2": "The energy to part the interface into two relaxed slabs, with the film still strained.", "shortest_distance_across_A": "The shortest distance between an atom of the substrate and one of the film.", "interface_dipole_eV": "How far joining raises the film's levels against the substrate's, from where a common vacuum level puts them.", "standard_errors": "Rough allowances for tied endings, a field in a slab, charge in r²SCAN's bands or a semimetal's gap on the k-mesh. They aren't statistical, and leave out the method's own error."}, "search": ["the learned potential PET-MAD, with D3's dispersion, relaxed 32 placings of 2 pairs of endings, and has a work of separation of 2.07 J/m² for this one", "Rh₂S₃ ends, before relaxing and in one cell of its face, in S₂, Rh₂ at 0.4 Å, S₂ at 1.3 Å, Rh₂ at 2.2 Å", "Sr₂Nb₅O₉ ends, before relaxing and in one cell of its face, in SrO, NbO₂ at 2.0 Å"], "other_endings": ["in the same DFT with Sr₂Nb₅O₉ ending in NbO₂, Nb₂O at 2.1 Å, which ranks 0.52 J/m² behind: electron barrier 0.35 eV, hole barrier 0.79 eV, dipole −1.60 eV and work of separation 1.25 J/m², with a bare work function of 3.30 eV for Sr₂Nb₅O₉ and Nb–S nearest across (its joined cell's furthest atom, of Rh, moved 0.16 Å; less sure, for charge in r²SCAN's own bands)"], "bonding": "shortest distance across 2.61 Å (O–Rh, the film's atom first); contacts within 1.17 times their covalent radii and 0.7 Å of both atoms' shortest: Sr–S 16.3 per nm² at 2.84–3.40 Å, Sr–Rh 5.4 per nm² at 3.29 Å", "structure": {"cell_A": [[5.989, 0.0, 0.0], [0.0, 6.145, 0.0], [0.0, 0.0, 50.4]], "symbols": "S S Rh Rh S S Rh Rh S S S S Rh Rh S S Rh Rh S S S S Rh Rh S S Rh Rh S S S S Rh Rh S S Rh Rh S S S S Rh Rh S S Rh Rh S S S S Rh Rh S S Rh Rh S S O O Nb Nb Nb O Nb O O Sr O Nb O O O Sr O O Nb Nb Nb O Nb O O Sr O Nb O O O Sr", "substrate_atoms": 60, "positions_from_the_learned_potential_A": [[3.63, 0.63, 7.41], [2.35, 3.71, 7.41], [4.38, 2.78, 7.93], [1.6, 5.85, 7.93], [0.33, 1.49, 8.65], [5.65, 4.56, 8.65], [1.5, 3.26, 9.62], [4.49, 0.19, 9.61], [2.37, 5.47, 10.04], [3.62, 2.39, 10.04], [0.65, 2.42, 11.64], [5.33, 5.49, 11.64], [1.48, 0.2, 12.02], [4.51, 3.27, 12.02], [2.71, 4.61, 12.93], [3.28, 1.54, 12.93], [4.5, 5.94, 13.84], [1.49, 2.87, 13.84], [5.34, 3.73, 14.22], [0.65, 0.65, 14.22], [3.65, 0.65, 15.89], [2.34, 3.73, 15.89], [4.48, 2.87, 16.27], [1.51, 5.94, 16.27], [0.29, 1.54, 17.18], [5.7, 4.61, 17.18], [1.51, 3.27, 18.08], [4.48, 0.2, 18.08], [2.34, 5.49, 18.46], [3.65, 2.42, 18.46], [0.65, 2.42, 20.13], [5.34, 5.49, 20.13], [1.49, 0.2, 20.51], [4.5, 3.27, 20.51], [2.71, 4.61, 21.42], [3.28, 1.54, 21.42], [4.5, 5.94, 22.32], [1.49, 2.87, 22.32], [5.34, 3.73, 22.71], [0.65, 0.65, 22.71], [3.65, 0.65, 24.37], [2.34, 3.73, 24.37], [4.48, 2.87, 24.76], [1.51, 5.94, 24.76], [0.29, 1.54, 25.66], [5.7, 4.61, 25.66], [1.52, 3.27, 26.57], [4.48, 0.2, 26.57], [2.33, 5.49, 26.96], [3.66, 2.42, 26.96], [0.66, 2.38, 28.56], [5.34, 5.45, 28.56], [1.47, 0.16, 28.97], [4.53, 3.23, 28.97], [2.67, 4.51, 29.91], [3.33, 1.44, 29.91], [4.52, 5.78, 30.68], [1.48, 2.71, 30.69], [5.42, 3.69, 31.19], [0.58, 0.62, 31.19], [0.0, 0.79, 42.99], [3.01, 0.79, 42.99], [4.5, 5.4, 42.86], [0.01, 0.8, 40.96], [3.01, 0.78, 40.96], [4.5, 2.32, 40.86], [4.5, 5.4, 38.99], [0.01, 0.78, 38.81], [3.0, 0.79, 38.81], [4.56, 2.17, 37.21], [4.81, 5.55, 36.89], [4.43, 5.06, 35.07], [0.29, 0.63, 34.78], [3.08, 0.96, 35.45], [3.95, 5.64, 33.34], [4.45, 1.86, 33.11], [3.0, 3.86, 42.99], [0.01, 3.87, 42.99], [1.51, 2.33, 42.86], [3.0, 3.87, 40.96], [0.01, 3.85, 40.96], [1.5, 5.39, 40.86], [1.5, 2.32, 38.99], [3.0, 3.86, 38.81], [0.01, 3.86, 38.81], [1.43, 5.25, 37.21], [1.19, 2.48, 36.89], [1.57, 1.99, 35.07], [2.92, 4.03, 35.44], [5.71, 3.7, 34.78], [2.05, 2.56, 33.34], [1.55, 4.93, 33.11]], "relaxed_positions_A": [[3.63, 0.63, 7.41], [2.35, 3.71, 7.41], [4.38, 2.78, 7.93], [1.6, 5.85, 7.93], [0.33, 1.49, 8.65], [5.65, 4.56, 8.65], [1.5, 3.26, 9.62], [4.49, 0.19, 9.61], [2.37, 5.47, 10.04], [3.62, 2.39, 10.04], [0.65, 2.42, 11.64], [5.33, 5.49, 11.64], [1.48, 0.2, 12.02], [4.51, 3.27, 12.02], [2.71, 4.61, 12.93], [3.28, 1.54, 12.93], [4.5, 5.94, 13.84], [1.49, 2.87, 13.84], [5.34, 3.73, 14.22], [0.65, 0.65, 14.22], [3.65, 0.65, 15.89], [2.34, 3.73, 15.89], [4.48, 2.87, 16.27], [1.51, 5.94, 16.27], [0.29, 1.54, 17.18], [5.7, 4.61, 17.18], [1.51, 3.27, 18.08], [4.48, 0.2, 18.08], [2.34, 5.49, 18.46], [3.65, 2.42, 18.46], [0.65, 2.42, 20.13], [5.34, 5.49, 20.13], [1.49, 0.2, 20.51], [4.5, 3.27, 20.51], [2.71, 4.61, 21.42], [3.28, 1.54, 21.42], [4.5, 5.94, 22.32], [1.49, 2.87, 22.32], [5.34, 3.73, 22.71], [0.65, 0.65, 22.71], [3.65, 0.65, 24.37], [2.34, 3.73, 24.37], [4.48, 2.87, 24.76], [1.51, 5.94, 24.76], [0.29, 1.54, 25.66], [5.7, 4.61, 25.66], [1.52, 3.27, 26.56], [4.47, 0.2, 26.56], [2.34, 5.48, 26.96], [3.65, 2.41, 26.96], [0.66, 2.39, 28.57], [5.33, 5.46, 28.57], [1.47, 0.17, 28.98], [4.52, 3.25, 28.99], [2.66, 4.51, 29.94], [3.33, 1.44, 29.94], [4.52, 5.77, 30.73], [1.47, 2.7, 30.73], [5.41, 3.69, 31.21], [0.58, 0.62, 31.21], [0.0, 0.77, 42.97], [3.0, 0.77, 42.96], [4.5, 5.38, 42.83], [0.01, 0.77, 40.94], [3.0, 0.76, 40.94], [4.5, 2.3, 40.84], [4.5, 5.37, 38.97], [0.01, 0.76, 38.78], [3.0, 0.77, 38.78], [4.55, 2.18, 37.23], [4.78, 5.52, 36.86], [4.44, 5.06, 35.03], [0.3, 0.58, 34.78], [3.11, 1.0, 35.35], [4.01, 5.62, 33.28], [4.41, 1.86, 33.14], [3.0, 3.84, 42.97], [0.01, 3.84, 42.96], [1.51, 2.31, 42.83], [3.0, 3.85, 40.94], [0.01, 3.83, 40.94], [1.5, 5.37, 40.84], [1.5, 2.3, 38.97], [3.0, 3.84, 38.78], [0.01, 3.84, 38.78], [1.45, 5.25, 37.23], [1.22, 2.45, 36.86], [1.55, 1.98, 35.03], [2.89, 4.07, 35.35], [5.7, 3.65, 34.78], [1.98, 2.55, 33.28], [1.59, 4.93, 33.14]], "largest_force_eV_per_A": 0.044}, "notes_on_the_results": {"warnings": ["The Fermi level has reached r²SCAN's own conduction band, whose carriers hold it back, so the barriers are less sure. The edges are read just behind the relaxed atoms.", "In the joined cell, through much of the slab of Sr₂Nb₅O₉, some distances between neighbours have changed by about 0.3 Å beyond any strain, so it may no longer have the structure that is named."]}, "run_times": ["structure search with the learned potential PET-MAD and D3 (92 atoms): 273 s on 16 vCPUs (AMD EPYC).", "r²SCAN+rVV10 potentials and edges of a bulk crystal in our DFT code (20 atoms): 7 s on 16 vCPUs (AMD EPYC).", "HSE06 band edges of a bulk crystal in our DFT code (20 atoms): 10 s on 60 vCPUs (AMD EPYC).", "r²SCAN+rVV10 relaxation of a slab in our DFT code, 5 runs (32 to 92 atoms): 71 to 765 s each on 16 vCPUs (AMD EPYC, Intel Xeon).", "r²SCAN+rVV10 single point of a slab in our DFT code, 5 runs (32 to 92 atoms): 28 to 217 s each on 16 vCPUs (AMD EPYC)."]}